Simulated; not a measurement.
{"material": "amorphous Si₆₀Y₄₀ oxynitride with 36% N", "family": "silicate, aluminate and oxynitride glasses", "design": {"Al": 0, "Mg": 0, "Sr": 0, "La": 0, "Y": 40, "Sc": 0, "Ta": 0, "Ti": 0, "nitrogen": 36}, "nominal_atomic_percent": {"Si": 23.76, "Y": 15.84, "O": 38.66, "N": 21.75}, "method": "One small cell of this glass, which a learned potential quenched from the melt. r²SCAN in the DFT code relaxed the atoms without spin, in a cell whose volume the potential had set, and HSE06 was run on the result. A gap lies between a cell's highest filled and lowest empty levels at Γ, so tail and defect states count. The formation energy is from the elements' crystals and O₂ and N₂ molecules, with no correction. The quench is many orders of magnitude faster than any real melt's, and the glass has no hydrogen or pores, so a deposited film may be denser or lighter. This composition may crystallise, unmix or lose nitrogen when it is really melted.", "check_against_measurements": "None of these values has been checked against measurements.", "atoms_in_the_cell": {"N": 17, "O": 32, "Si": 19, "Y": 13}, "shows_crystalline_order": false, "formation_energy_ev_per_atom": -2.605, "r2scan_gap_ev": 3.807, "hse06_gap_ev": 4.673, "relaxation": {"converged": true, "steps": 7, "energy_change_ev": -0.115, "largest_force_left_ev_per_angstrom": 0.044}, "structure_from_the_learned_potential": {"cubic_cell_side_angstrom": 10.165, "positions_angstrom": {"N": [[6.926, 3.728, 7.702], [3.08, 2.883, 5.143], [3.299, 5.814, 5.115], [1.47, 7.859, 5.603], [2.825, 7.463, 0.26], [8.575, 9.186, 7.149], [3.079, 0.084, 6.405], [4.311, 4.36, 7.289], [1.618, 6.688, 2.743], [2.112, 6.255, 7.897], [4.519, 5.171, 10.11], [4.076, 8.217, 3.888], [8.565, 2.26, 2.728], [9.558, 5.119, 2.419], [7.458, 2.24, 0.033], [9.557, 3.674, 8.649], [5.169, 1.615, 6.789]], "O": [[4.623, 10.041, 0.558], [6.562, 9.384, 2.202], [8.597, 1.767, 6.103], [8.079, 4.152, 4.542], [0.11, 7.641, 0.553], [2.101, 1.316, 3.29], [9.105, 9.027, 3.601], [1.901, 2.217, 8.838], [4.689, 0.847, 4.407], [1.867, 3.95, 3.029], [4.098, 2.613, 2.379], [0.728, 5.263, 5.66], [8.284, 7.005, 8.628], [9.022, 0.15, 1.159], [6.878, 4.445, 2.4], [1.643, 8.982, 8.207], [7.429, 7.293, 3.667], [8.675, 6.484, 6.125], [6.397, 7.411, 6.79], [4.141, 6.036, 2.457], [6.962, 9.278, 9.649], [9.785, 0.957, 8.367], [1.675, 9.296, 1.965], [5.424, 3.999, 4.897], [4.677, 2.544, 9.182], [0.042, 2.193, 0.567], [7.442, 4.858, 9.957], [4.126, 8.268, 8.16], [6.847, 9.759, 4.757], [0.499, 0.213, 5.948], [1.36, 4.931, 0.593], [5.549, 7.475, 0.682]], "Si": [[8.02, 7.622, 7.083], [9.281, 0.477, 6.806], [8.645, 1.737, 1.09], [1.888, 6.306, 6.192], [2.848, 2.747, 3.422], [1.663, 9.303, 6.454], [1.078, 5.06, 2.197], [8.386, 3.961, 2.931], [3.843, 1.425, 5.698], [3.978, 4.29, 5.638], [1.531, 7.81, 1.354], [3.165, 6.834, 3.676], [0.3, 2.284, 9.115], [2.68, 7.669, 8.651], [5.96, 9.086, 0.678], [7.843, 3.465, 9.109], [4.199, 6.526, 0.839], [7.46, 8.918, 3.525], [5.346, 3.042, 7.709]], "Y": [[5.585, 3.378, 0.949], [9.06, 9.127, 9.459], [3.718, 0.555, 8.668], [4.987, 8.898, 5.817], [5.989, 5.997, 8.561], [2.786, 4.324, 9.024], [3.743, 10.076, 2.639], [9.767, 6.926, 4.26], [0.145, 0.514, 2.981], [9.468, 5.661, 10.101], [6.751, 1.967, 4.913], [5.991, 5.774, 3.845], [9.093, 4.238, 6.425]]}}, "structure_relaxed_by_dft": {"cubic_cell_side_angstrom": 10.165, "positions_angstrom": {"N": [[6.891, 3.718, 7.707], [3.127, 2.891, 5.134], [3.279, 5.817, 5.123], [1.431, 7.854, 5.629], [2.813, 7.453, 0.262], [8.573, 9.171, 7.142], [3.084, 0.066, 6.384], [4.296, 4.348, 7.287], [1.616, 6.687, 2.742], [2.135, 6.263, 7.898], [4.529, 5.192, 10.099], [4.093, 8.189, 3.88], [8.559, 2.25, 2.712], [9.547, 5.108, 2.425], [7.456, 2.243, 0.019], [9.547, 3.666, 8.655], [5.132, 1.612, 6.81]], "O": [[4.616, 10.028, 0.569], [6.573, 9.408, 2.216], [8.6, 1.766, 6.123], [8.088, 4.087, 4.549], [0.101, 7.653, 0.562], [2.121, 1.31, 3.316], [9.129, 9.063, 3.587], [1.883, 2.22, 8.817], [4.707, 0.835, 4.411], [1.853, 3.941, 3.025], [4.104, 2.638, 2.386], [0.747, 5.243, 5.684], [8.292, 6.992, 8.597], [8.987, 0.136, 1.158], [6.895, 4.435, 2.379], [1.68, 8.981, 8.204], [7.442, 7.341, 3.717], [8.688, 6.482, 6.1], [6.404, 7.385, 6.766], [4.101, 5.996, 2.452], [6.934, 9.244, 9.663], [9.756, 0.941, 8.385], [1.68, 9.303, 1.96], [5.448, 4.064, 4.889], [4.659, 2.555, 9.192], [0.037, 2.161, 0.568], [7.44, 4.852, 9.932], [4.153, 8.264, 8.161], [6.899, 9.813, 4.756], [0.51, 0.221, 5.995], [1.33, 4.928, 0.596], [5.524, 7.487, 0.782]], "Si": [[8.019, 7.609, 7.061], [9.277, 0.466, 6.815], [8.628, 1.726, 1.075], [1.891, 6.307, 6.199], [2.856, 2.75, 3.429], [1.662, 9.299, 6.469], [1.067, 5.057, 2.198], [8.389, 3.946, 2.94], [3.837, 1.412, 5.682], [3.997, 4.31, 5.631], [1.52, 7.81, 1.356], [3.156, 6.815, 3.68], [0.29, 2.271, 9.12], [2.707, 7.673, 8.654], [5.952, 9.083, 0.707], [7.846, 3.457, 9.092], [4.187, 6.528, 0.849], [7.486, 8.954, 3.527], [5.32, 3.038, 7.722]], "Y": [[5.571, 3.388, 0.934], [9.03, 9.126, 9.452], [3.721, 0.556, 8.638], [5.027, 8.912, 5.804], [5.996, 5.946, 8.509], [2.771, 4.345, 9.025], [3.751, 10.071, 2.648], [9.773, 6.975, 4.259], [0.154, 0.542, 2.938], [9.462, 5.669, 10.101], [6.761, 1.998, 4.937], [5.997, 5.806, 3.778], [9.116, 4.262, 6.418]]}}, "run_times": ["a learned potential's quench at 7 K/ps in LAMMPS, 4 melts to a run, 4 runs (399 atoms): 2,966 to 3,333 s each on 4 vCPUs (AMD EPYC, Intel Xeon).", "a learned potential's quench of 6 small cells in LAMMPS (78 atoms): 165 s on 4 vCPUs (AMD EPYC).", "r²SCAN relaxation, 6 runs (78 to 81 atoms): 28 to 60 s each on 16 vCPUs (AMD EPYC, Intel Xeon).", "r²SCAN single point, 6 runs (78 to 81 atoms): 7 to 26 s each on 16 vCPUs (AMD EPYC, Intel Xeon).", "HSE06 single point, 6 runs (78 to 81 atoms): 14 to 28 s each on 16 vCPUs (AMD EPYC, Intel Xeon)."]}